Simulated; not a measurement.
{"formula": "LaBS3", "space_group": "Pna2_1", "property": "Raman spectrum", "method": {"name": "harmonic modes at Γ, from force constants, Born charges and Raman tensors by perturbation theory in r²SCAN, with Placzek's formula for a powder's areas at 532 nm and 300 K, off resonance", "program": "The DFT code, with our own scripts for the modes, their symmetries and their areas", "known_error": "In our tests on 40 insulators, half of 110 measured Raman lines were met within 1.4%, and nine in ten within 7%; the line of largest area was the one that is measured strongest in 8 of 10 crystals (whose spectra we took from memory), and no efficiency was set against a measured one."}, "notes": ["Strongest means of largest area. Widths aren't calculated, and a narrow line may stand taller.", "Only a few kinds of bond are examined in naming a mode's motion, so it may also stretch others.", "Stability away from Γ wasn't calculated.", "The remaining notes are on the crystal's structure and ground state.", "The gap in r²SCAN is typically 20 to 30% too narrow, by our tests."], "caution": "Some of these results are doubtful; see the notes after them.", "structure": {"cell": {"a": 7.805, "b": 6.04, "c": 9.033}, "sites": [["La", "4a", 0.1138, 0.0738, 0], ["B", "4a", 0.1479, 0.5939, 0.1719], ["S", "4a", 0.0052, 0.5896, 0.0149], ["S", "4a", 0.1719, 0.8347, 0.2917], ["S", "4a", 0.2034, 0.8659, 0.7037]], "relaxed_in": "r²SCAN", "starting_structure": "a guess, made by putting other elements into another crystal's structure, and relaxing or resizing it with learned potentials"}, "values": {"lines_allowed_by_symmetry": 57, "strongest_line_cm-1": 162, "strongest_line_percent_of_area": 13, "strongest_line_efficiency_1e-9_per_cm_per_sr": 180, "total_efficiency_1e-9_per_cm_per_sr": 1400, "lines": [{"frequency_cm-1": 72, "symmetry": "A1", "area_percent_of_strongest": 5, "kinetic_energy_and_motion": "La 90%"}, {"frequency_cm-1": 75, "symmetry": "B2", "area_percent_of_strongest": "<1", "kinetic_energy_and_motion": "La 76%, S 22%"}, {"frequency_cm-1": 75, "symmetry": "A2", "area_percent_of_strongest": 2, "kinetic_energy_and_motion": "La 88%"}, {"frequency_cm-1": 79, "symmetry": "A1", "area_percent_of_strongest": 18, "kinetic_energy_and_motion": "La 88%"}, {"frequency_cm-1": 88, "symmetry": "A2", "area_percent_of_strongest": "<1", "kinetic_energy_and_motion": "La 68%, S 29%"}, {"frequency_cm-1": 93, "symmetry": "B1", "area_percent_of_strongest": 4, "kinetic_energy_and_motion": "La 83%"}, {"frequency_cm-1": 97, "symmetry": "B2", "area_percent_of_strongest": 38, "kinetic_energy_and_motion": "S 56%, La 41%; stretches La–S"}, {"frequency_cm-1": 105, "symmetry": "A2", "area_percent_of_strongest": 4, "kinetic_energy_and_motion": "La 91%"}, {"frequency_cm-1": 115, "symmetry": "B2", "area_percent_of_strongest": 3, "kinetic_energy_and_motion": "La 75%, S 24%"}, {"frequency_cm-1": 116, "symmetry": "A1", "area_percent_of_strongest": 11, "kinetic_energy_and_motion": "S 84%; shifts BS₃ groups"}, {"frequency_cm-1": 119, "symmetry": "A2", "area_percent_of_strongest": 5, "kinetic_energy_and_motion": "S 81%; shifts BS₃ groups"}, {"frequency_cm-1": 126, "symmetry": "B1", "area_percent_of_strongest": 1, "kinetic_energy_and_motion": "S 65%, La 29%; stretches La–S"}, {"frequency_cm-1": 130, "symmetry": "B2", "area_percent_of_strongest": 4, "kinetic_energy_and_motion": "S 71%, La 24%"}, {"frequency_cm-1": 130, "symmetry": "A1", "area_percent_of_strongest": 14, "kinetic_energy_and_motion": "S 89%; shifts BS₃ groups"}, {"frequency_cm-1": 131, "symmetry": "B1", "area_percent_of_strongest": 1, "kinetic_energy_and_motion": "S 56%, La 39%"}, {"frequency_cm-1": 137, "symmetry": "B1", "area_percent_of_strongest": 10, "kinetic_energy_and_motion": "La 58%, S 39%; stretches La–S"}, {"frequency_cm-1": 139, "symmetry": "A1", "area_percent_of_strongest": 17, "kinetic_energy_and_motion": "S 64%, La 29%"}, {"frequency_cm-1": 140, "symmetry": "A2", "area_percent_of_strongest": "<1", "kinetic_energy_and_motion": "S 84%; turns BS₃ groups"}, {"frequency_cm-1": 147, "symmetry": "B1", "area_percent_of_strongest": 17, "kinetic_energy_and_motion": "S 88%; turns BS₃ groups"}, {"frequency_cm-1": 149, "symmetry": "B2", "area_percent_of_strongest": 13, "kinetic_energy_and_motion": "S 87%; shifts BS₃ groups"}, {"frequency_cm-1": 151, "symmetry": "A2", "area_percent_of_strongest": 4, "kinetic_energy_and_motion": "S 81%; shifts BS₃ groups"}, {"frequency_cm-1": 162, "symmetry": "A1", "area_percent_of_strongest": 100, "kinetic_energy_and_motion": "S 94%; turns BS₃ groups"}, {"frequency_cm-1": 164, "symmetry": "A2", "area_percent_of_strongest": 5, "kinetic_energy_and_motion": "S 88%; shifts BS₃ groups"}, {"frequency_cm-1": 167, "symmetry": "B2", "area_percent_of_strongest": 34, "kinetic_energy_and_motion": "S 84%; stretches La–S"}, {"frequency_cm-1": 170, "symmetry": "B1", "area_percent_of_strongest": 9, "kinetic_energy_and_motion": "S 75%; shifts BS₃ groups"}, {"frequency_cm-1": 182, "symmetry": "A2", "area_percent_of_strongest": "<1", "kinetic_energy_and_motion": "S 96%; turns BS₃ groups"}, {"frequency_cm-1": 186, "symmetry": "A1", "area_percent_of_strongest": 21, "kinetic_energy_and_motion": "S 93%; turns BS₃ groups"}, {"frequency_cm-1": 189, "symmetry": "A2", "area_percent_of_strongest": 27, "kinetic_energy_and_motion": "S 84%; stretches La–S"}, {"frequency_cm-1": 190, "symmetry": "B2", "area_percent_of_strongest": 9, "kinetic_energy_and_motion": "S 89%; turns BS₃ groups"}, {"frequency_cm-1": 191, "symmetry": "B1", "area_percent_of_strongest": 6, "kinetic_energy_and_motion": "S 94%; turns BS₃ groups"}, {"frequency_cm-1": 202, "symmetry": "A1", "area_percent_of_strongest": 20, "kinetic_energy_and_motion": "S 85%; turns BS₃ groups"}, {"frequency_cm-1": 213, "symmetry": "B2", "area_percent_of_strongest": 9, "kinetic_energy_and_motion": "S 94%; turns BS₃ groups"}, {"frequency_cm-1": 218, "symmetry": "B1", "area_percent_of_strongest": 40, "kinetic_energy_and_motion": "S 92%; turns BS₃ groups"}, {"frequency_cm-1": 271, "symmetry": "B2", "area_percent_of_strongest": 41, "kinetic_energy_and_motion": "S 94%; bends BS₃ groups"}, {"frequency_cm-1": 271, "symmetry": "A2", "area_percent_of_strongest": "<1", "kinetic_energy_and_motion": "S 95%; bends BS₃ groups"}, {"frequency_cm-1": 279, "symmetry": "B1", "area_percent_of_strongest": 7, "kinetic_energy_and_motion": "S 95%; bends BS₃ groups"}, {"frequency_cm-1": 280, "symmetry": "A1", "area_percent_of_strongest": 14, "kinetic_energy_and_motion": "S 94%; bends BS₃ groups"}, {"frequency_cm-1": 303, "symmetry": "A1", "area_percent_of_strongest": 31, "kinetic_energy_and_motion": "S 95%; bends BS₃ groups"}, {"frequency_cm-1": 312, "symmetry": "B2", "area_percent_of_strongest": 5, "kinetic_energy_and_motion": "S 95%; bends BS₃ groups"}, {"frequency_cm-1": 313, "symmetry": "B1", "area_percent_of_strongest": 11, "kinetic_energy_and_motion": "S 97%; bends BS₃ groups"}, {"frequency_cm-1": 329, "symmetry": "A2", "area_percent_of_strongest": "<1", "kinetic_energy_and_motion": "S 97%; bends BS₃ groups"}, {"frequency_cm-1": 431, "symmetry": "B2", "area_percent_of_strongest": 2, "kinetic_energy_and_motion": "B 76%, S 24%; bends BS₃ groups"}, {"frequency_cm-1": 433, "symmetry": "B1", "area_percent_of_strongest": 8, "kinetic_energy_and_motion": "B 71%, S 29%; bends BS₃ groups"}, {"frequency_cm-1": 434, "symmetry": "A2", "area_percent_of_strongest": 11, "kinetic_energy_and_motion": "B 63%, S 37%; bends BS₃ groups"}, {"frequency_cm-1": 435, "symmetry": "A1", "area_percent_of_strongest": 52, "kinetic_energy_and_motion": "B 63%, S 37%; bends BS₃ groups"}, {"frequency_cm-1": 456, "symmetry": "A2", "area_percent_of_strongest": "<1", "kinetic_energy_and_motion": "S 76%, B 24%; stretches B–S symmetrically"}, {"frequency_cm-1": 456, "symmetry": "B1", "area_percent_of_strongest": "<1", "kinetic_energy_and_motion": "S 84%, B 16%; stretches B–S symmetrically"}, {"frequency_cm-1": 459, "symmetry": "B2", "area_percent_of_strongest": "<1", "kinetic_energy_and_motion": "S 89%; stretches B–S symmetrically"}, {"frequency_cm-1": 460, "symmetry": "A1", "area_percent_of_strongest": 64, "kinetic_energy_and_motion": "S 76%, B 24%; stretches B–S symmetrically"}, {"frequency_cm-1": 808, "symmetry": "B2", "area_percent_of_strongest": 15, "kinetic_energy_and_motion": "B 84%, S 16%; stretches B–S antisymmetrically"}, {"frequency_cm-1": 811, "symmetry": "A1", "area_percent_of_strongest": 6, "kinetic_energy_and_motion": "B 85%; stretches B–S antisymmetrically"}, {"frequency_cm-1": 816, "symmetry": "B1", "area_percent_of_strongest": 4, "kinetic_energy_and_motion": "B 84%, S 16%; stretches B–S antisymmetrically"}, {"frequency_cm-1": 821, "symmetry": "A2", "area_percent_of_strongest": 11, "kinetic_energy_and_motion": "B 84%, S 15%; stretches B–S antisymmetrically"}, {"frequency_cm-1": 851, "symmetry": "A1", "area_percent_of_strongest": 24, "kinetic_energy_and_motion": "B 85%, S 15%; stretches B–S antisymmetrically"}, {"frequency_cm-1": 866, "symmetry": "A2", "area_percent_of_strongest": 4, "kinetic_energy_and_motion": "B 84%, S 16%; stretches B–S antisymmetrically"}, {"frequency_cm-1": 870, "symmetry": "B1", "area_percent_of_strongest": 8, "kinetic_energy_and_motion": "B 84%, S 16%; stretches B–S antisymmetrically"}, {"frequency_cm-1": 874, "symmetry": "B2", "area_percent_of_strongest": 2, "kinetic_energy_and_motion": "B 85%, S 15%; stretches B–S antisymmetrically"}], "optical_modes_by_where_symmetry_allows_them": {"Raman": "15A2", "Raman and infrared": "14A1 + 14B1 + 14B2"}, "mean_electronic_permittivity": 5.92}, "ground_state": {"method": "r²SCAN", "program": "dft", "energy_above_hull_meV_per_atom": 0, "magnetic_order": "none"}, "notes_on_the_results": {"notes": ["In the vibration at 162 cm⁻¹, with the largest move of an atom taken as 0.1 Å, the first-order changes of length include −0.09 to +0.10 Å for La–S (2.92 to 3.23 Å long, and changing most at 3.11).", "For the three strongest lines, the sites with at least 15% of the kinetic energy are: S1 (47%) and S3 (43%) in the A1 line at 162 cm⁻¹; S3 (27%), S2 (25%), B (24%) and S1 (24%) in the A1 line at 460 cm⁻¹; B (63%) in the A1 line at 435 cm⁻¹. An element's sites are numbered in the structure's order.", "With a least direct gap of only 2.80 eV in r²SCAN, the Raman strengths are rough, and in our test a gap of 1.2 eV gave ZnO the wrong strongest line. They grow fast as a gap narrows, so any error in the gap shows in them, and a laser of 2.33 eV that is near the real gap, or above it, gives other strengths, by resonance.", "Polar modes are given at their transverse frequencies, with only the Raman area that is scattered within about 15 cm⁻¹ of those. Their longitudinal and oblique waves scatter at other frequencies, up to 886 cm⁻¹, and are left out of the lines, the total and the shares."]}, "run_times": {"this_property": ["r²SCAN DFPT Γ-point phonons, permittivity and Born charges with their ground state (20 atoms, 54 k-points, further k-points of its own for the field's response): 76 s on 16 vCPUs (AMD EPYC).", "r²SCAN DFPT Raman tensors and χ⁽²⁾ with their ground state (20 atoms, 36 k-points, further k-points of its own for the field's response): 2.2 min on 16 vCPUs (AMD EPYC).", "Together these used 55 vCPU-minutes."]}}